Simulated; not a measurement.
{"material": "Fm-3m PbSe(100) on P-4m2 InGaP₂(100) [zincblende (110)]", "family": "junctions of semiconductors and insulators", "design": {"substrate": "InGaP2", "film": "PbSe", "fit": 1}, "method": "One abrupt interface between two stoichiometric slabs in vacuum, at 0 K, with the film strained to the substrate. Indices are on the axes of each space group's standard setting. Each crystal was relaxed beforehand in r²SCAN+rVV10 in VASP. The learned potential PET-MAD ranked its faces and endings, and with D3 chose the arrangement, and but for magnetic metals and some other magnets set the film's thinning and inner displacements and each slab's far face, which DFT holds as they are. r²SCAN+rVV10 in our DFT code (PAW, 480 eV, dipole correction) relaxed up to 6 Å on each side of the interface, and the same atoms of each slab alone, for up to three pairs of endings. The values are those of the pair with the highest work of separation less the cost of its two cuts, which is the potential's less what the bare slabs gain in DFT. Band edges are those of the unstrained bulk crystals in HSE06, plus any spin–orbit shift, lined up by the atoms' potentials in each slab's middle, and followed to the interface along any field there. The spin–orbit shifts of PbSe are HSE06's own, on that build. They're how far the whole zone's edges move, against the mean potential, when the coupling is turned on. The spin–orbit shifts of InGaP₂ are from r²SCAN in VASP.", "check_against_measurements": {"summary": "The valence offsets were compared with published measurements on 103 pairs, whatever face was measured, and the conduction offsets on 40, many of them derived from measured gaps. They were 0.91 and 0.93 eV off (root mean square). Half of the valence offsets were within 0.38 eV, but 19 missed by over 1 eV, and the worst by 3.9 eV. Sorted afterwards, those with a face that is said to be made neutral by a partly filled plane, or with a warning of a field, did no better than predicting no change, and those with a gap of over 6 eV were about 1.2 eV off. The work and the dipole are unchecked. About a fifth of the library was added after this comparison: most of its magnets, ordered alloys and semimetals, every crystal of over 24 atoms, and those with Pr, Nd or a noble gas.", "properties": {"valence offset": {"bar": "missed, with a mean error in a change of 0.92 eV, against a bar of 0.35 and 1.76 for predicting no change", "least_change_taken_as_resolved": "0.95 eV"}, "conduction offset": {"bar": "missed, with a mean error in a change of 0.70 eV, against a bar of 0.35 and 1.42 for predicting no change", "least_change_taken_as_resolved": "0.95 eV"}}}, "known_limit": "Our DFT code often warns that a k-mesh, which is shifted off Γ, lacks the crystal's symmetry. For 107 bulk crystals with that warning, the HSE06 gaps were within 0.1 eV of VASP's. Its effect on the slabs is untested.", "warnings": ["Under this face, InGaP₂'s ordered cell has planes with unlike shares of In and Ga, where a random alloy's are alike. So its bare levels and the values belong to this ordering and ending, and needn't be the alloy's.", "InGaP₂ is a small ordered cell, which stands for a crystal whose mixed atoms are usually disordered. Its gap and band edges may differ from a random one's by a few tenths of an eV.", "Nothing tests how far the two crystals would react in time, or whether this interface could be grown. Other faces, endings or oxygen contents can give very different values."], "caution": "Some of these results are doubtful; see the notes after them.", "substrate": {"formula": "InGaP2", "space_group": "P-4m2", "lattice_lengths_A": [3.985, 3.985, 5.709], "face": "(100)", "cells_in_the_ending": 1, "outer_planes_before_relaxing": "InP, GaP at 2.0 Å", "on_the_relaxed_bare_face": "each element's outermost atom lies at a depth of 0.0 Å for P, 0.6 Å for In and 2.1 Å for Ga", "hse06_gap_eV": 1.78, "r2scan_rvv10_gap_without_spin_orbit_coupling_eV": 1.39, "spin_orbit_coupling_included": true, "bare_ionisation_energy_eV": 5.42, "bare_electron_affinity_eV": 3.64}, "film": {"formula": "PbSe", "space_group": "Fm-3m", "lattice_lengths_A": [6.145, 6.145, 6.145], "face": "(100)", "cells_in_the_ending": 1, "outer_planes_before_relaxing": "PbSe, PbSe at 3.1 Å", "on_the_relaxed_bare_face": "each element's outermost atom lies at a depth of 0.0 Å for Se and 0.1 Å for Pb", "note": "The lattice lengths are the unstrained crystal's, and the bare levels the strained film's.", "hse06_gap_eV": 0.15, "r2scan_rvv10_gap_without_spin_orbit_coupling_eV": 0.57, "spin_orbit_coupling_included": true, "bare_ionisation_energy_eV": 4.53, "bare_electron_affinity_eV": 4.38}, "fit": "6 cells of PbSe(100) on 5 of InGaP₂(100), with [01-3] along [02-1], in 113.7 Å² and 216 atoms; the film is strained by +2.5% and −2.1% in the plane and +0.2% along its normal", "values": {"valence_offset_eV": 0.37, "conduction_offset_eV": -1.25, "work_of_separation_J_per_m2": 0.48, "shortest_distance_across_A": 2.73, "interface_dipole_eV": -0.51, "alignment": "straddling (type I), with the lower conduction edge in PbSe and the higher valence edge in PbSe"}, "standard_errors": {}, "definitions": {"valence_offset_eV": "The film's valence edge less the substrate's.", "conduction_offset_eV": "The film's conduction edge less the substrate's.", "work_of_separation_J_per_m2": "The energy to part the interface into two relaxed slabs, with the film still strained.", "shortest_distance_across_A": "The shortest distance between an atom of the substrate and one of the film.", "interface_dipole_eV": "How far joining raises the film's levels against the substrate's, from where a common vacuum level puts them."}, "search": ["the learned potential PET-MAD, with D3's dispersion, relaxed 32 placings of 2 pairs of endings, and has a work of separation of 0.49 J/m² for this one", "InGaP₂ ends, before relaxing and in one cell of its face, in InP, GaP at 2.0 Å", "PbSe ends, before relaxing and in one cell of its face, in PbSe, PbSe at 3.1 Å", "InGaP₂'s indices are on its ordered cell's axes, and its (100) is the (110) face of its parent zincblende"], "other_endings": ["in the same DFT with InGaP₂ ending in GaP, InP at 2.0 Å, which ranks 0.10 J/m² behind: valence offset +0.39 eV, conduction offset −1.24 eV, dipole −0.84 eV and work of separation 0.38 J/m², with a bare ionisation energy of 5.76 eV for InGaP₂ and Se–Ga nearest across (its joined cell's furthest atom, of Se, moved 1.28 Å; less sure, for a rearranged joined cell)"], "bonding": "shortest distance across 2.73 Å (Se–In, the film's atom first); contacts within 1.17 times their covalent radii and 0.7 Å of both atoms' shortest: Se–In 2.6 per nm² at 2.73–2.94 Å, Pb–P 1.8 per nm² at 2.82–2.86 Å", "structure": {"cell_A": [[-7.969, 5.709, 0.0], [-3.985, -11.418, 0.0], [0.0, 0.0, 60.48]], "symbols": "Ga P In P Ga P In P Ga P In P Ga P In P Ga P In P Ga P In P Ga P In P Ga P In P Ga P In P Ga P In P Ga P In P Ga P In P Ga P In P Ga P In P Ga P In P Ga P In P Ga P In P Ga P In P Ga P In P Ga P In P Ga P In P Ga P In P Ga P In P Ga P In P Ga P In P Ga P In P Ga P In P Ga P In P Ga P In P Ga P In P Pb Se Pb Se Pb Se Pb Se Pb Se Pb Se Pb Se Pb Se Pb Se Pb Se Pb Se Pb Se Pb Se Pb Se Pb Se Pb Se Pb Se Pb Se Pb Se Pb Se Pb Se Pb Se Pb Se Pb Se Pb Se Pb Se Pb Se Pb Se Pb Se Pb Se Pb Se Pb Se Pb Se Pb Se Pb Se Pb Se Pb Se Pb Se Pb Se Pb Se Pb Se Pb Se Pb Se Pb Se Pb Se Pb Se Pb Se Pb Se", "substrate_atoms": 120, "positions_from_the_learned_potential_A": [[-5.98, -3.21, 7.64], [-7.97, -4.26, 6.95], [-7.97, -5.69, 9.09], [-5.98, -1.53, 9.26], [-5.97, -2.87, 11.23], [-7.97, -4.19, 11.17], [-7.97, -5.71, 13.19], [-5.98, -1.55, 13.19], [-5.98, -2.85, 15.18], [-7.97, -4.16, 15.18], [-7.97, -5.71, 17.18], [-5.98, -1.55, 17.18], [-5.98, -2.85, 19.17], [-7.97, -4.16, 19.17], [-7.97, -5.71, 21.16], [-5.98, -1.55, 21.16], [-5.98, -2.85, 23.15], [-7.97, -4.16, 23.15], [-7.96, -5.68, 25.16], [-5.99, -1.59, 25.16], [-5.96, -2.8, 27.22], [-7.94, -4.16, 27.23], [-8.03, -6.07, 28.86], [-5.94, -1.55, 29.25], [-5.98, 2.5, 7.64], [-7.97, 1.45, 6.95], [-7.97, 0.02, 9.09], [-5.98, 4.18, 9.26], [-5.97, 2.84, 11.23], [-7.97, 1.52, 11.17], [-7.97, -0.0, 13.19], [-5.98, 4.16, 13.19], [-5.98, 2.85, 15.18], [-7.97, 1.55, 15.18], [-7.97, -0.0, 17.18], [-5.98, 4.16, 17.18], [-5.98, 2.85, 19.17], [-7.97, 1.55, 19.17], [-7.97, -0.0, 21.16], [-5.98, 4.16, 21.16], [-5.98, 2.85, 23.15], [-7.97, 1.55, 23.15], [-7.97, -0.02, 25.14], [-5.97, 4.19, 25.11], [-6.04, 2.9, 27.08], [-7.97, 1.55, 27.14], [-7.96, -0.0, 29.11], [-6.07, 3.97, 29.16], [-2.0, -3.21, 7.64], [-3.99, -4.26, 6.95], [-3.98, -5.69, 9.09], [-1.99, -1.53, 9.26], [-1.99, -2.87, 11.23], [-3.98, -4.19, 11.17], [-3.98, -5.71, 13.19], [-1.99, -1.55, 13.19], [-1.99, -2.85, 15.18], [-3.98, -4.16, 15.18], [-3.98, -5.71, 17.18], [-1.99, -1.55, 17.18], [-1.99, -2.85, 19.17], [-3.98, -4.16, 19.17], [-3.98, -5.71, 21.16], [-1.99, -1.55, 21.16], [-1.99, -2.85, 23.15], [-3.98, -4.16, 23.15], [-3.96, -5.65, 25.21], [-2.01, -1.56, 25.12], [-1.96, -2.85, 27.11], [-3.99, -4.17, 27.32], [-4.06, -6.03, 29.11], [-1.9, -1.53, 29.05], [-5.98, -8.92, 7.64], [-3.99, 1.45, 6.95], [-3.98, 0.02, 9.09], [-5.98, -7.24, 9.26], [-5.97, -8.58, 11.23], [-3.98, 1.52, 11.17], [-3.98, -0.0, 13.19], [-5.98, -7.26, 13.19], [-5.98, -8.56, 15.18], [-3.98, 1.55, 15.18], [-3.98, -0.0, 17.18], [-5.98, -7.26, 17.18], [-5.98, -8.56, 19.17], [-3.98, 1.55, 19.17], [-3.98, -0.0, 21.16], [-5.98, -7.26, 21.16], [-5.98, -8.56, 23.15], [-3.98, 1.55, 23.15], [-4.01, -0.03, 25.1], [-5.96, -7.22, 25.1], [-5.98, -8.55, 27.04], [-4.01, 1.62, 27.04], [-3.98, -0.21, 28.67], [-6.03, -7.54, 29.15], [-9.97, -3.21, 7.64], [-3.99, -9.97, 6.95], [-3.98, -11.4, 9.09], [-9.96, -1.53, 9.26], [-9.96, -2.87, 11.23], [-3.98, -9.9, 11.17], [0.0, 0.0, 13.19], [-9.96, -1.55, 13.19], [-9.96, -2.85, 15.18], [-3.98, -9.87, 15.18], [0.0, 0.0, 17.18], [-9.96, -1.55, 17.18], [-9.96, -2.85, 19.17], [-3.98, -9.87, 19.17], [0.0, 0.0, 21.16], [-9.96, -1.55, 21.16], [-9.96, -2.85, 23.15], [-3.98, -9.87, 23.15], [-0.01, -0.0, 25.14], [-9.97, -1.55, 25.14], [-9.95, -2.85, 27.13], [-3.98, -9.84, 27.12], [-11.8, -5.67, 29.07], [-9.89, -1.6, 29.12], [-6.71, -2.67, 53.51], [-3.71, -3.63, 53.53], [-3.71, -3.62, 50.63], [-6.7, -2.67, 50.62], [-6.71, -2.67, 47.43], [-3.72, -3.62, 47.43], [-3.72, -3.62, 44.35], [-6.71, -2.67, 44.35], [-6.71, -2.67, 41.27], [-3.72, -3.62, 41.27], [-3.72, -3.62, 38.2], [-6.71, -2.67, 38.2], [-6.74, -2.71, 35.07], [-3.67, -3.61, 35.18], [-3.15, -3.08, 31.0], [-6.93, -2.73, 32.23], [-4.72, 3.04, 53.51], [-5.7, -9.34, 53.53], [-5.71, -9.33, 50.63], [-4.71, 3.04, 50.62], [-4.72, 3.04, 47.43], [-5.71, -9.33, 47.43], [-5.71, -9.33, 44.35], [-4.72, 3.04, 44.35], [-4.72, 3.04, 41.27], [-5.71, -9.33, 41.27], [-5.71, -9.33, 38.2], [-4.72, 3.04, 38.2], [-4.66, 2.97, 35.1], [-5.63, -9.31, 35.06], [-5.67, -8.98, 31.83], [-4.68, 2.91, 32.25], [-10.7, -4.58, 53.51], [-7.69, -5.53, 53.53], [-7.7, -5.53, 50.63], [-10.69, -4.57, 50.62], [-10.69, -4.57, 47.43], [-7.7, -5.52, 47.43], [-7.7, -5.52, 44.35], [-10.69, -4.57, 44.35], [-10.69, -4.57, 41.27], [-7.7, -5.52, 41.27], [-7.7, -5.52, 38.2], [-10.69, -4.57, 38.2], [-10.79, -4.59, 35.16], [-7.71, -5.59, 34.98], [-7.44, -5.48, 32.11], [-11.02, -4.62, 31.49], [-4.72, -6.48, 53.51], [-9.68, -1.72, 53.53], [-9.69, -1.72, 50.63], [-4.71, -6.48, 50.62], [-4.72, -6.47, 47.43], [-9.7, -1.72, 47.43], [-9.7, -1.72, 44.35], [-4.72, -6.47, 44.35], [-4.72, -6.47, 41.27], [-9.7, -1.72, 41.27], [-9.7, -1.72, 38.2], [-4.72, -6.47, 38.2], [-4.64, -6.42, 35.09], [-9.7, -1.73, 35.21], [-9.7, -1.92, 31.94], [-4.65, -6.14, 32.06], [-8.71, 1.13, 53.51], [-5.7, 0.18, 53.53], [-5.71, 0.18, 50.63], [-8.7, 1.14, 50.62], [-8.7, 1.14, 47.43], [-5.71, 0.19, 47.43], [-5.71, 0.19, 44.35], [-8.7, 1.14, 44.35], [-8.7, 1.14, 41.27], [-5.71, 0.19, 41.27], [-5.71, 0.19, 38.2], [-8.7, 1.14, 38.2], [-8.83, 1.13, 35.17], [-5.73, 0.13, 35.12], [-5.59, 0.07, 32.23], [-8.63, 1.08, 31.55], [-2.73, -0.77, 53.51], [-7.69, 3.99, 53.53], [-7.7, 3.99, 50.63], [-2.72, -0.77, 50.62], [-2.72, -0.76, 47.43], [-7.7, 3.99, 47.43], [-7.7, 3.99, 44.35], [-2.72, -0.76, 44.35], [-2.72, -0.76, 41.27], [-7.7, 3.99, 41.27], [-7.7, 3.99, 38.2], [-2.72, -0.76, 38.2], [-2.71, -0.79, 35.1], [-7.66, 3.96, 35.07], [-7.36, 3.81, 32.01], [-2.77, -0.58, 32.22]], "relaxed_positions_A": [[-5.98, -3.21, 7.64], [-7.97, -4.26, 6.95], [-7.97, -5.69, 9.09], [-5.98, -1.53, 9.26], [-5.97, -2.87, 11.23], [-7.97, -4.19, 11.17], [-7.97, -5.71, 13.19], [-5.98, -1.55, 13.19], [-5.98, -2.85, 15.18], [-7.97, -4.16, 15.18], [-7.97, -5.71, 17.18], [-5.98, -1.55, 17.18], [-5.98, -2.85, 19.17], [-7.97, -4.16, 19.17], [-7.97, -5.71, 21.16], [-5.98, -1.55, 21.16], [-5.98, -2.85, 23.15], [-7.97, -4.16, 23.15], [-7.96, -5.67, 25.18], [-5.98, -1.59, 25.16], [-5.94, -2.79, 27.24], [-7.94, -4.15, 27.24], [-8.03, -6.09, 28.85], [-5.92, -1.55, 29.26], [-5.98, 2.5, 7.64], [-7.97, 1.45, 6.95], [-7.97, 0.02, 9.09], [-5.98, 4.18, 9.26], [-5.97, 2.84, 11.23], [-7.97, 1.52, 11.17], [-7.97, 0.0, 13.19], [-5.98, 4.16, 13.19], [-5.98, 2.85, 15.18], [-7.97, 1.55, 15.18], [-7.97, 0.0, 17.18], [-5.98, 4.16, 17.18], [-5.98, 2.85, 19.17], [-7.97, 1.55, 19.17], [-7.97, 0.0, 21.16], [-5.98, 4.16, 21.16], [-5.98, 2.85, 23.15], [-7.97, 1.55, 23.15], [-7.96, -0.02, 25.16], [-5.97, 4.19, 25.11], [-6.04, 2.9, 27.08], [-7.97, 1.54, 27.14], [-7.95, -0.01, 29.14], [-6.07, 3.96, 29.15], [-2.0, -3.21, 7.64], [-3.99, -4.26, 6.95], [-3.98, -5.69, 9.09], [-1.99, -1.53, 9.26], [-1.99, -2.87, 11.23], [-3.98, -4.19, 11.17], [-3.98, -5.71, 13.19], [-1.99, -1.55, 13.19], [-1.99, -2.85, 15.18], [-3.98, -4.16, 15.18], [-3.98, -5.71, 17.18], [-1.99, -1.55, 17.18], [-1.99, -2.85, 19.17], [-3.98, -4.16, 19.17], [-3.98, -5.71, 21.16], [-1.99, -1.55, 21.16], [-1.99, -2.85, 23.15], [-3.98, -4.16, 23.15], [-3.96, -5.65, 25.23], [-2.0, -1.57, 25.12], [-1.96, -2.85, 27.12], [-3.98, -4.17, 27.33], [-4.05, -6.04, 29.16], [-1.89, -1.55, 29.07], [-5.98, -8.92, 7.64], [-3.99, 1.45, 6.95], [-3.98, 0.02, 9.09], [-5.98, -7.24, 9.26], [-5.97, -8.58, 11.23], [-3.98, 1.52, 11.17], [-3.98, 0.0, 13.19], [-5.98, -7.26, 13.19], [-5.98, -8.56, 15.18], [-3.98, 1.55, 15.18], [-3.98, 0.0, 17.18], [-5.98, -7.26, 17.18], [-5.98, -8.56, 19.17], [-3.98, 1.55, 19.17], [-3.98, 0.0, 21.16], [-5.98, -7.26, 21.16], [-5.98, -8.56, 23.15], [-3.98, 1.55, 23.15], [-4.01, -0.03, 25.11], [-5.95, -7.21, 25.1], [-5.98, -8.55, 27.04], [-4.0, 1.63, 27.04], [-3.94, -0.2, 28.69], [-6.03, -7.55, 29.15], [-9.97, -3.21, 7.64], [-3.99, -9.97, 6.95], [-3.98, -11.4, 9.09], [-9.96, -1.53, 9.26], [-9.96, -2.87, 11.23], [-3.98, -9.9, 11.17], [0.0, 0.0, 13.19], [-9.96, -1.55, 13.19], [-9.96, -2.85, 15.18], [-3.98, -9.87, 15.18], [0.0, 0.0, 17.18], [-9.96, -1.55, 17.18], [-9.96, -2.85, 19.17], [-3.98, -9.87, 19.17], [0.0, 0.0, 21.16], [-9.96, -1.55, 21.16], [-9.96, -2.85, 23.15], [-3.98, -9.87, 23.15], [-0.01, -0.0, 25.16], [-9.96, -1.55, 25.14], [-9.95, -2.84, 27.14], [-3.98, -9.84, 27.13], [-11.8, -5.67, 29.1], [-9.88, -1.62, 29.13], [-6.73, -2.68, 53.49], [-3.72, -3.64, 53.52], [-3.73, -3.63, 50.62], [-6.72, -2.68, 50.61], [-6.72, -2.68, 47.42], [-3.73, -3.63, 47.42], [-3.73, -3.63, 44.34], [-6.72, -2.68, 44.34], [-6.72, -2.68, 41.26], [-3.73, -3.63, 41.26], [-3.73, -3.63, 38.18], [-6.72, -2.68, 38.18], [-6.69, -2.71, 35.08], [-3.68, -3.59, 35.12], [-3.23, -3.07, 31.02], [-6.92, -2.73, 32.2], [-4.73, 3.03, 53.49], [-5.71, -9.34, 53.52], [-5.72, -9.34, 50.62], [-4.72, 3.03, 50.61], [-4.73, 3.03, 47.42], [-5.72, -9.34, 47.42], [-5.72, -9.34, 44.34], [-4.73, 3.03, 44.34], [-4.73, 3.03, 41.26], [-5.72, -9.34, 41.26], [-5.72, -9.34, 38.18], [-4.73, 3.03, 38.18], [-4.65, 2.98, 35.09], [-5.64, -9.3, 35.05], [-5.67, -8.97, 31.85], [-4.71, 2.91, 32.22], [-10.71, -4.59, 53.49], [-7.7, -5.54, 53.52], [-7.71, -5.53, 50.62], [-10.7, -4.58, 50.61], [-10.7, -4.58, 47.42], [-7.72, -5.53, 47.42], [-7.72, -5.53, 44.34], [-10.7, -4.58, 44.34], [-10.7, -4.58, 41.26], [-7.72, -5.53, 41.26], [-7.72, -5.53, 38.18], [-10.7, -4.58, 38.18], [-10.79, -4.58, 35.17], [-7.73, -5.59, 34.97], [-7.47, -5.47, 32.12], [-11.01, -4.64, 31.49], [-4.73, -6.49, 53.49], [-9.69, -1.73, 53.52], [-9.7, -1.73, 50.62], [-4.72, -6.49, 50.61], [-4.73, -6.48, 47.42], [-9.71, -1.72, 47.42], [-9.71, -1.72, 44.34], [-4.73, -6.48, 44.34], [-4.73, -6.48, 41.26], [-9.71, -1.72, 41.26], [-9.71, -1.72, 38.18], [-4.73, -6.48, 38.18], [-4.62, -6.42, 35.11], [-9.72, -1.74, 35.17], [-9.68, -1.9, 31.97], [-4.64, -6.14, 32.04], [-8.72, 1.12, 53.49], [-5.71, 0.17, 53.52], [-5.72, 0.17, 50.62], [-8.71, 1.13, 50.61], [-8.71, 1.13, 47.42], [-5.72, 0.18, 47.42], [-5.72, 0.18, 44.34], [-8.71, 1.13, 44.34], [-8.71, 1.13, 41.26], [-5.72, 0.18, 41.26], [-5.72, 0.18, 38.18], [-8.71, 1.13, 38.18], [-8.81, 1.12, 35.18], [-5.76, 0.13, 35.12], [-5.59, 0.1, 32.24], [-8.67, 1.05, 31.56], [-2.74, -0.78, 53.49], [-7.7, 3.98, 53.52], [-7.71, 3.98, 50.62], [-2.73, -0.78, 50.61], [-2.73, -0.77, 47.42], [-7.72, 3.99, 47.42], [-7.72, 3.99, 44.34], [-2.73, -0.77, 44.34], [-2.73, -0.77, 41.26], [-7.72, 3.99, 41.26], [-7.72, 3.99, 38.18], [-2.73, -0.77, 38.18], [-2.69, -0.79, 35.1], [-7.68, 3.96, 35.04], [-7.41, 3.81, 32.03], [-2.77, -0.58, 32.2]], "largest_force_eV_per_A": 0.054}, "notes_on_the_results": {"warnings": ["Spin–orbit coupling may close or invert PbSe's gap, so its edges may be out by a few tenths of an eV.", "The joined cell has rearranged, moving an atom of Pb in PbSe by 1.2 Å, and another search could end elsewhere.", "The comparison with measurements had no search of the whole zone, and took every spin–orbit shift from r²SCAN, so it doesn't test how the edges of PbSe are found here."]}, "run_times": ["structure search with the learned potential PET-MAD and D3 (216 atoms): 496 s on 16 vCPUs (AMD EPYC).", "r²SCAN+rVV10 potentials and edges of a bulk crystal in our DFT code, 2 runs (2 to 4 atoms): 4 to 5 s each on 16 vCPUs (AMD EPYC).", "HSE06 band edges of a bulk crystal in our DFT code, 2 runs (2 to 4 atoms): 6 to 8 s each on 16 vCPUs (AMD EPYC).", "r²SCAN+rVV10 relaxation of a slab in our DFT code, 5 runs (96 to 216 atoms): 121 to 728 s each on 16 vCPUs (AMD EPYC, Intel Xeon).", "r²SCAN+rVV10 single point of a slab in our DFT code, 5 runs (96 to 216 atoms): 62 to 340 s each on 16 vCPUs (AMD EPYC, Intel Xeon).", "HSE06 band edges of InGaP₂, at listed points and over the zone, in our DFT code (4 atoms): 10 s on 16 vCPUs (Intel Xeon).", "HSE06 band edges of PbSe, at listed points and over the zone, in our DFT code (2 atoms): 9 s on 16 vCPUs (Intel Xeon).", "HSE06 band edges of PbSe over the zone, without and with spin–orbit coupling, each started from r²SCAN, in our DFT code (2 atoms): 41 s on 16 vCPUs (Intel Xeon)."]}